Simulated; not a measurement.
{"property": "segregation of a dopant, solute or vacancy to a planar fault", "host": "CdTe", "host_structure": "zinc-blende", "fault": "coherent twin boundary on (1 1 1)", "guest": "S on a site of Te, neutral", "series": ["Guests on sites of Te at the coherent twin boundary on (1 1 1) in zinc-blende CdTe"], "definition": "A segregation energy is that of the cell with the guest at a site, less that with it at the reference, 9.0 Å from the fault's middle. A negative one means that the fault binds the guest. The twin is a rotated one, which keeps the crystal's polarity. The record is for this charge alone, which needn't be the stable one.", "method": "r²SCAN, with plane waves and PAW, in a fixed periodic cell of 240 sites, in which the faults lie 19 Å apart and the guest 16.1 Å from its images. The learned potential PET-MAD, which knows no charge, relaxed 20 starts, with the guest or its neighbours pushed off each site. r²SCAN relaxed every atom, from each ideal site, shaken and without symmetry. The plane waves faded out smoothly about a cutoff of 390 eV, with Gaussian smearing of 0.01 eV, and energies are taken to zero width. The k-mesh was 2×2×1, shifted off Γ. The DFT code's search for lower electronic states ran on each final structure, and included magnetic ones. HSE06 and PBEsol repeated the main sites as single points on r²SCAN's structures, at 300 and 300 eV. The structures were scaled by 0.990 for PBEsol, which brings the pure host to that functional's own volume. There is no spin–orbit coupling, and no vibration or temperature. Neighbours are listed out to 3.46 Å, or to 1.22 times the nearest one's distance if that is more.", "known_errors": "No segregation energy has been checked against a measurement. Wider or longer cells moved ten guests' energies by 0.003 eV (3%) on average, and at most by 0.019. A search with about three times the starts, and harder shakes, changed one of 32 cases drawn at random by over 0.01 eV: an interstitial H, by 0.08. None of those guests had a lone pair.", "segregation_energy_on_the_site_nearest_the_fault's_middle_eV": {"r2SCAN": -0.003, "HSE06": -0.005, "PBEsol": -0.003}, "agreement": "Every method is within 0.01 of zero.", "sites": [{"height_ang": 1.42, "segregation_energy_eV": {"r2SCAN": -0.003, "HSE06": -0.005, "PBEsol": -0.003}, "r2SCAN": {"without_the_guest": {"stacking": "hexagonal", "neighbours_ang": "4 Cd at 2.841", "bader_charge_e": -0.62}, "neighbours_ang": "4 Cd at 2.603", "move_off_the_site_ang": 0.0, "bader_charge_e": -0.94, "gap_on_a_mesh_that_misses_the_band_edges_eV": 1.75}}, {"height_ang": -2.37, "segregation_energy_eV": {"r2SCAN": 0.002, "HSE06": 0.002, "PBEsol": 0.003}, "r2SCAN": {"without_the_guest": {"stacking": "cubic", "neighbours_ang": "4 Cd at 2.841", "bader_charge_e": -0.62}, "neighbours_ang": "3 Cd at 2.602, 1 Cd at 2.605", "move_off_the_site_ang": 0.01, "bader_charge_e": -0.94, "gap_on_a_mesh_that_misses_the_band_edges_eV": 1.74}}, {"height_ang": 5.21, "segregation_energy_eV": {"r2SCAN": 0.0}, "r2SCAN": {"without_the_guest": {"stacking": "cubic", "neighbours_ang": "4 Cd at 2.840", "bader_charge_e": -0.62}, "neighbours_ang": "4 Cd at 2.602", "move_off_the_site_ang": 0.0, "bader_charge_e": -0.93, "gap_on_a_mesh_that_misses_the_band_edges_eV": 1.74}}, {"height_ang": -6.16, "segregation_energy_eV": {"r2SCAN": 0.0}, "r2SCAN": {"without_the_guest": {"stacking": "cubic", "neighbours_ang": "4 Cd at 2.840", "bader_charge_e": -0.62}, "neighbours_ang": "4 Cd at 2.602", "move_off_the_site_ang": 0.0, "bader_charge_e": -0.93, "gap_on_a_mesh_that_misses_the_band_edges_eV": 1.74}}, {"height_ang": 8.99, "role": "the reference", "stands_at_eV": 0.0, "r2SCAN": {"without_the_guest": {"stacking": "cubic", "neighbours_ang": "4 Cd at 2.840", "bader_charge_e": -0.62}, "neighbours_ang": "4 Cd at 2.602", "move_off_the_site_ang": 0.0, "bader_charge_e": -0.93, "gap_on_a_mesh_that_misses_the_band_edges_eV": 1.74}}], "change_in_the_fault's_energy_for_each_percent_of_those_sites_mJ_per_m2": {"about": "It's an estimate for dilute guests spread at random, with no segregation. One part sums the energies on the 3 atomic planes of Te nearest the fault, and is uncertain by about 0.1, from the reference alone. The other is from the fault's own stress, as each per cent changes the lattice by −0.108%, taken as alike along all axes.", "r2SCAN": -0.1, "its_parts": {"from_the_sites": 0.0, "from_the_lattice": -0.1}}, "relaxation_volume_at_the_reference_from_the_cell's_pressure_r2SCAN_ang3": -22.8, "clean_fault_r2SCAN": {"energy_mJ_per_m2": 4.6, "expansion_along_the_normal_ang": 0.01, "volume_for_each_site_ang3": 35.27}, "perfect_crystal_r2SCAN": {"space_group": "F-43m (216)", "unstrained_cell_to_which_the_indices_refer": {"a_ang": 6.558, "b_ang": 6.558, "c_ang": 6.558, "alpha": 90.0, "beta": 90.0, "gamma": 90.0}, "bulk_modulus_at_fixed_shape_and_sites_GPa": 40, "unstrained_gap_eV": 1.17}, "structures_r2SCAN": {"about": "The atoms are those nearest the guest, in Å from it, with z along the fault's normal.", "cell_ang": [[13.911, -8.031, 0.0], [0.0, 16.063, 0.0], [0.0, 0.0, 37.88]], "at_a_height_of_1.42_ang": ["S 0.000 0.000 0.000", "Cd -2.125 1.228 0.860", "Cd 2.127 1.230 0.859", "Cd -0.002 0.001 -2.604", "Cd -0.001 -2.457 0.860", "Te 2.283 1.320 3.712", "Te -0.001 -2.635 3.713", "Te -2.285 1.320 3.713", "Te 2.279 1.316 -3.723", "Te -0.001 -2.632 -3.723", "Te -2.282 1.317 -3.722", "Te 2.285 -3.953 0.005", "Te 4.567 -0.002 0.005", "Te -2.288 -3.952 0.006", "Te -4.567 -0.001 0.007", "Te 2.281 3.958 0.006", "Te -2.281 3.957 0.007"], "at_the_reference": ["S 0.000 0.000 0.000", "Cd 0.000 0.000 -2.600", "Cd 2.127 1.228 0.861", "Cd 0.000 -2.456 0.861", "Cd -2.127 1.228 0.861", "Te 2.283 1.319 3.714", "Te -0.001 -2.637 3.714", "Te -2.285 1.319 3.714", "Te -2.277 -1.314 -3.723", "Te 2.277 -1.314 -3.723", "Te 0.000 2.629 -3.723", "Te 2.287 3.955 0.003", "Te 4.568 0.004 0.003", "Te -2.282 -3.958 0.004", "Te 2.281 -3.958 0.003", "Te -4.568 0.003 0.004", "Te -2.287 3.955 0.003"]}, "run_times": ["r²SCAN relaxation of the perfect crystal, in the DFT code (2 atoms): 9 s on 8 vCPUs (AMD EPYC).", "r²SCAN relaxation of a fault, with single points of it and of the perfect crystal, in the DFT code (20 atoms): 92 s on 16 vCPUs (AMD EPYC).", "a search of a guest's sites and forms on the learned potential PET-MAD (240 atoms): 148 s on 16 vCPUs (AMD EPYC).", "r²SCAN runs of the wide cell without a guest, in the DFT code, 2 runs (240 atoms): 80 to 356 s each on 16 vCPUs (AMD EPYC).", "r²SCAN relaxation and single point of a guest at one site, in the DFT code, 5 runs (240 atoms): 36 to 38 s each on one H100.", "HSE06 single points on r²SCAN's structures, in the DFT code (240 atoms): 163 s on one H100.", "PBEsol search for the perfect crystal's volume, in the DFT code (2 atoms): 4 s on 8 vCPUs (AMD EPYC).", "PBEsol single points on r²SCAN's structures, in the DFT code, 3 runs (240 atoms): 252 to 768 s each on 16 vCPUs (AMD EPYC, AMD EPYC 9755, Intel Xeon)."]}